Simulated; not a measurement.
{"formula": "Ra4LuIr3O12", "space_group": "R-3m", "property": "Bader charges", "method": {"name": "r²SCAN, with Bader's analysis of the density", "program": "our DFT code", "known_error": "In our tests on over 100 crystals, our DFT code's and VASP's mean charges of an element differed by 0.01 e in the median, and by about 0.3 e at most, in perchlorates, where our DFT code's match a calculation with all the electrons."}, "notes": ["Sites are numbered by element in the order of the structure's list, and are given only where an element's atoms differ by 0.05 e or more.", "A Bader charge is not an oxidation state: in a salt it's usually smaller, and in an alloy it also counts how the atoms share the space.", "Our own script averages the atoms' charges, and gives any maximum of the density on a bond between two like atoms of a non-metal or metalloid to those atoms.", "Electrons between the atoms, as in an electride, count as an atom's unless the density has a maximum there.", "The values leave out spin–orbit coupling.", "The remaining notes are on the crystal's structure and ground state.", "Nearly all the compounds of Ra from which the hull is built are copies of like elements' compounds, so a missing competing phase is likelier than usual.", "The ground state's band edges weren't searched for again with spin–orbit coupling, so its gap with that may be too wide. The ground state's two gaps alone don't show whether spin–orbit coupling has inverted the bands.", "Without a U, r²SCAN can turn an insulating oxide or halide with moments into a metal.", "The magnetic orders were compared without spin–orbit coupling, which is strong on Ir, and can change which is lowest.", "r²SCAN can give a metal moments that are too large, or that the real one lacks, and can choose the wrong order."], "structure": {"cell": {"a": 5.951, "c": 29.287}, "sites": [["Ra", "6c", 0, 0, 0.128], ["Ra", "6c", 0, 0, 0.2876], ["Lu", "3a", 0, 0, 0], ["Ir", "3b", 0, 0, 0.5], ["Ir", "6c", 0, 0, 0.413], ["O", "18h", 0.1539, 0.8461, 0.457], ["O", "18h", 0.1586, 0.8414, 0.6244]], "relaxed_in": "r²SCAN", "starting_structure": "a guess, made by putting other elements into another crystal's structure, with its cell estimated from like compounds, by learned potentials and a fit to DFT's volumes"}, "values": {"mean_charges_e": {"Ra": 1.65, "Lu": 2.17, "Ir": 1.73, "O": -1.16}, "charges_of_unlike_sites_e": {"Ir1": 1.61, "Ir2": 1.79, "O1": -1.1, "O2": -1.23}, "mean_basin_volumes_Å3": {"Ra": 25.3, "Lu": 11.4, "Ir": 11.5, "O": 12.7}}, "ground_state": {"method": "r²SCAN", "program": "our DFT code", "energy_above_hull_meV_per_atom": 0, "magnetic_order": "antiferromagnetic"}, "notes_on_the_results": {"notes": ["The remaining notes are on the crystal's structure and ground state.", "The crystal's relaxation began in space group C2/m with 20 atoms in the primitive cell, and ended within 0.03 Å of the higher symmetry of space group R-3m."]}, "run_times": {"this_property": ["Our DFT code, r²SCAN single point with Bader charges (40 atoms, 200 k-points, spin-polarised): 7.5 min on 16 vCPUs (Intel Xeon)."]}}